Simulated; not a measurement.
{"material": "P4₂/mnm FeGa₃(101) on P-4m2 InGaSb₂(112) [zincblende (110)]", "family": "junctions of semiconductors and insulators", "design": {"substrate": "InGaSb2", "film": "FeGa3", "fit": 1}, "method": "One abrupt interface between two stoichiometric slabs in vacuum, at 0 K, with the film strained to the substrate. Indices are on the axes of each space group's standard setting. Each crystal was relaxed beforehand in r²SCAN+rVV10 in VASP. The learned potential PET-MAD ranked its faces and endings, and with D3 chose the arrangement, and but for magnetic metals and some other magnets set the film's thinning and inner displacements and each slab's far face, which DFT holds as they are. r²SCAN+rVV10 in our DFT code (PAW, 480 eV, dipole correction) relaxed up to 6 Å on each side of the interface, and the same atoms of each slab alone, for up to three pairs of endings. The values are those of the pair with the highest work of separation less the cost of its two cuts, which is the potential's less what the bare slabs gain in DFT. Band edges are those of the unstrained bulk crystals in HSE06, plus any spin–orbit shift from r²SCAN in VASP, lined up by the atoms' potentials in each slab's middle, and followed to the interface along any field there.", "check_against_measurements": {"summary": "The valence offsets were compared with published measurements on 103 pairs, whatever face was measured, and the conduction offsets on 40, many of them derived from measured gaps. They were 0.91 and 0.93 eV off (root mean square). Half of the valence offsets were within 0.38 eV, but 19 missed by over 1 eV, and the worst by 3.9 eV. Sorted afterwards, those with a face that is said to be made neutral by a partly filled plane, or with a warning of a field, did no better than predicting no change, and those with a gap of over 6 eV were about 1.2 eV off. The work and the dipole are unchecked. About a fifth of the library was added after this comparison: most of its magnets, ordered alloys and semimetals, every crystal of over 24 atoms, and those with Pr, Nd or a noble gas.", "properties": {"valence offset": {"bar": "missed, with a mean error in a change of 0.92 eV, against a bar of 0.35 and 1.76 for predicting no change", "least_change_taken_as_resolved": "0.95 eV"}, "conduction offset": {"bar": "missed, with a mean error in a change of 0.70 eV, against a bar of 0.35 and 1.42 for predicting no change", "least_change_taken_as_resolved": "0.95 eV"}}}, "warnings": ["InGaSb₂ is a small ordered cell, which stands for a crystal whose mixed atoms are usually disordered. Its gap and band edges may differ from a random one's by a few tenths of an eV.", "Nothing tests how far the two crystals would react in time, or whether this interface could be grown. Other faces, endings or oxygen contents can give very different values."], "caution": "Some of these results are doubtful; see the notes after them.", "substrate": {"formula": "InGaSb2", "space_group": "P-4m2", "lattice_lengths_A": [4.445, 4.445, 6.388], "face": "(112)", "cells_in_the_ending": 1, "outer_planes_before_relaxing": "InGaSb₂, InGaSb₂ at 2.3 Å", "on_the_relaxed_bare_face": "each element's outermost atom lies at a depth of 0.0 Å for Sb, 0.8 Å for In and 0.9 Å for Ga", "hse06_gap_eV": 0.11, "r2scan_rvv10_gap_without_spin_orbit_coupling_eV": 0.06, "spin_orbit_coupling_included": true, "bare_ionisation_energy_eV": 4.49, "bare_electron_affinity_eV": 4.38}, "film": {"formula": "FeGa3", "space_group": "P4_2/mnm", "lattice_lengths_A": [6.168, 6.168, 6.461], "face": "(101)", "cells_in_the_ending": 1, "outer_planes_before_relaxing": "Ga, Ga₂ at 0.5 Å, Fe₂ at 1.5 Å, Ga₂ at 1.9 Å (the cut goes through a plane of Ga₂, and leaves it partly filled, with Ga)", "on_the_relaxed_bare_face": "each element's outermost atom lies at a depth of 0.0 Å for Ga and 1.2 Å for Fe", "note": "The lattice lengths are the unstrained crystal's, and the bare levels the strained film's.", "hse06_gap_eV": 0.92, "r2scan_rvv10_gap_without_spin_orbit_coupling_eV": 0.58, "spin_orbit_coupling_included": true, "bare_ionisation_energy_eV": 4.98, "bare_electron_affinity_eV": 4.06}, "fit": "1 cell of FeGa₃(101) on 1 of InGaSb₂(112), with [010] along [1-10], in 56.3 Å² and 120 atoms; the film is strained by +1.9% and +0.3% in the plane and −0.6% along its normal", "values": {"valence_offset_eV": -0.32, "conduction_offset_eV": 0.49, "work_of_separation_J_per_m2": 1.75, "shortest_distance_across_A": 2.24, "interface_dipole_eV": 0.17, "alignment": "straddling (type I), with the lower conduction edge in InGaSb₂ and the higher valence edge in InGaSb₂"}, "standard_errors": {"work_of_separation_J_per_m2": 0.04, "valence_offset_eV": 0.15, "conduction_offset_eV": 0.15, "interface_dipole_eV": 0.26, "shortest_distance_across_A": 0.17}, "definitions": {"valence_offset_eV": "The film's valence edge less the substrate's.", "conduction_offset_eV": "The film's conduction edge less the substrate's.", "work_of_separation_J_per_m2": "The energy to part the interface into two relaxed slabs, with the film still strained.", "shortest_distance_across_A": "The shortest distance between an atom of the substrate and one of the film.", "interface_dipole_eV": "How far joining raises the film's levels against the substrate's, from where a common vacuum level puts them.", "standard_errors": "Rough allowances for tied endings, a field in a slab, charge in r²SCAN's bands or a semimetal's gap on the k-mesh. They aren't statistical, and leave out the method's own error."}, "search": ["the learned potential PET-MAD, with D3's dispersion, relaxed 96 placings of 3 pairs of endings, and has a work of separation of 1.66 J/m² for this one", "InGaSb₂ ends, before relaxing and in one cell of its face, in InGaSb₂, InGaSb₂ at 2.3 Å", "FeGa₃ ends, before relaxing and in one cell of its face, in Ga, Ga₂ at 0.5 Å, Fe₂ at 1.5 Å, Ga₂ at 1.9 Å (the cut goes through a plane of Ga₂, and leaves it partly filled, with Ga)", "InGaSb₂'s indices are on its ordered cell's axes, and its (112) is the (110) face of its parent zincblende"], "other_endings": ["in the same DFT with FeGa₃ ending in Ga, Ga₂ at 0.4 Å, Fe₂ at 0.7 Å, Ga₂ at 1.7 Å (the cut goes through a plane of Ga₂, and leaves it partly filled, with Ga), which ranks 0.14 J/m² behind: valence offset −0.61 eV, conduction offset +0.20 eV, dipole −0.35 eV and work of separation 1.66 J/m², with a bare ionisation energy of 4.75 eV for FeGa₃ and Fe–Ga nearest across (its joined cell's furthest atom, of In, moved 1.12 Å; less sure, for a field in a slab and states deep in a bare slab's gap)", "in the same DFT with FeGa₃ ending in Ga, Ga at 0.5 Å, Ga at 1.0 Å, Fe₂ at 2.0 Å (the cut goes through a plane of Ga₂, and leaves it partly filled, with Ga), which ranks 0.26 J/m² behind: valence offset −0.27 eV, conduction offset +0.54 eV, dipole +0.19 eV and work of separation 1.43 J/m², with a bare ionisation energy of 4.96 eV for FeGa₃ and Fe–Ga nearest across (its joined cell's furthest atom, of Ga, moved 2.33 Å; less sure, for states deep in a bare slab's gap and a rearranged joined cell)", "another pair of endings ties with the first, in this ranking or in the potential's alone, so its values could have come first"], "bonding": "shortest distance across 2.24 Å (Fe–Ga, the film's atom first); contacts within 1.17 times their covalent radii and 0.7 Å of both atoms' shortest: Fe–Ga 1.8 per nm² at 2.24 Å, Ga–Sb 5.3 per nm² at 2.58–2.65 Å, Fe–In 1.8 per nm² at 2.62 Å, Ga–Ga 1.8 per nm² at 2.68 Å, Ga–In 3.6 per nm² at 3.02–3.08 Å", "structure": {"cell_A": [[6.286, 0.0, 0.0], [0.0, 8.962, 0.0], [0.0, 0.0, 57.6]], "symbols": "Sb In Ga Sb Sb In Ga Sb Sb In Ga Sb Sb In Ga Sb Sb In Ga Sb Sb In Ga Sb Sb In Ga Sb Sb In Ga Sb Sb In Ga Sb Sb In Ga Sb Ga Ga Ga Fe Fe Ga Ga Ga Ga Ga Ga Fe Fe Ga Ga Ga Ga Ga Ga Fe Fe Ga Ga Ga Ga Ga Ga Fe Fe Ga Ga Ga Ga Ga Ga Fe Fe Ga Ga Ga Ga Ga Ga Fe Fe Ga Ga Ga Ga Ga Ga Fe Fe Ga Ga Ga Ga Ga Ga Fe Fe Ga Ga Ga Ga Ga Ga Fe Fe Ga Ga Ga Ga Ga Ga Fe Fe Ga Ga Ga", "substrate_atoms": 40, "positions_from_the_learned_potential_A": [[1.5, 8.56, 7.06], [2.68, 1.99, 7.9], [2.7, 6.4, 7.97], [1.28, 4.32, 7.21], [4.77, 6.37, 9.59], [0.08, 8.69, 9.54], [0.04, 4.2, 9.59], [4.76, 2.04, 9.75], [1.57, 4.15, 11.8], [3.14, 6.47, 11.88], [3.14, 1.99, 11.88], [1.57, 8.79, 11.95], [4.71, 1.94, 14.04], [0.0, 4.26, 14.12], [0.0, 8.74, 14.12], [4.71, 6.58, 14.19], [1.57, 8.7, 16.28], [3.14, 2.06, 16.36], [3.14, 6.54, 16.36], [1.57, 4.38, 16.43], [4.71, 6.5, 18.52], [0.0, 8.82, 18.6], [0.0, 4.34, 18.6], [4.71, 2.17, 18.67], [1.57, 4.29, 20.76], [3.14, 6.61, 20.84], [3.14, 2.13, 20.84], [1.57, 8.93, 20.92], [4.74, 2.06, 22.94], [0.01, 4.39, 23.13], [0.01, 8.86, 23.08], [4.74, 6.72, 23.12], [1.51, 8.78, 25.29], [3.04, 2.16, 25.14], [3.2, 6.73, 25.26], [1.64, 4.57, 25.5], [4.74, 6.38, 27.41], [0.32, 8.67, 27.93], [1.14, 4.8, 28.13], [4.9, 2.07, 27.24], [5.97, 2.26, 50.54], [0.51, 4.95, 50.31], [1.79, 0.66, 50.39], [3.67, 8.71, 49.2], [4.94, 4.08, 49.25], [3.65, 2.14, 49.04], [4.84, 6.61, 49.09], [5.87, 0.28, 48.61], [2.75, 4.87, 48.9], [1.82, 7.47, 48.35], [0.6, 3.05, 48.07], [1.74, 1.0, 47.88], [0.6, 5.49, 47.94], [4.86, 4.4, 46.9], [3.69, 8.83, 46.84], [5.89, 6.97, 46.43], [2.76, 2.49, 46.39], [0.56, 0.59, 45.91], [1.81, 5.1, 45.96], [3.74, 3.95, 44.87], [4.9, 8.43, 44.87], [3.74, 6.4, 44.53], [4.91, 1.92, 44.53], [5.9, 4.62, 44.18], [2.75, 0.15, 44.18], [1.77, 2.85, 43.83], [0.59, 7.33, 43.83], [1.76, 5.3, 43.49], [0.6, 0.82, 43.49], [4.93, 8.61, 42.44], [3.71, 4.13, 42.44], [5.9, 2.28, 41.96], [2.75, 6.76, 41.96], [0.58, 4.91, 41.48], [1.78, 0.43, 41.48], [3.74, 8.22, 40.44], [4.9, 3.74, 40.44], [3.74, 1.71, 40.1], [4.91, 6.19, 40.1], [5.9, 8.9, 39.74], [2.75, 4.42, 39.74], [1.77, 7.12, 39.39], [0.59, 2.64, 39.39], [1.76, 0.61, 39.05], [0.6, 5.09, 39.05], [4.93, 3.92, 38.01], [3.71, 8.4, 38.01], [5.9, 6.56, 37.52], [2.75, 2.07, 37.52], [0.58, 0.22, 37.04], [1.78, 4.7, 37.04], [3.74, 3.54, 36.0], [4.9, 8.02, 36.0], [3.74, 5.98, 35.66], [4.91, 1.5, 35.66], [5.9, 4.21, 35.31], [2.75, 8.69, 35.31], [1.77, 2.43, 34.96], [0.59, 6.91, 34.96], [1.76, 4.88, 34.62], [0.6, 0.4, 34.62], [4.93, 8.22, 33.58], [3.72, 3.75, 33.54], [5.86, 1.85, 33.07], [2.74, 6.34, 33.08], [0.6, 4.43, 32.65], [1.75, 8.95, 32.6], [3.71, 7.83, 31.6], [4.91, 3.35, 31.53], [3.7, 1.3, 31.25], [4.98, 5.83, 31.25], [5.82, 8.5, 30.83], [2.8, 3.96, 30.76], [1.58, 6.69, 30.58], [0.58, 2.22, 30.43], [1.69, 0.14, 30.12], [0.65, 4.61, 30.31], [5.01, 3.98, 29.08], [3.55, 7.72, 29.26], [2.85, 1.3, 28.6]], "relaxed_positions_A": [[1.5, 8.56, 7.06], [2.68, 1.99, 7.9], [2.7, 6.4, 7.97], [1.28, 4.32, 7.21], [4.77, 6.37, 9.59], [0.08, 8.69, 9.54], [0.04, 4.2, 9.59], [4.76, 2.04, 9.75], [1.57, 4.15, 11.8], [3.14, 6.47, 11.88], [3.14, 1.99, 11.88], [1.57, 8.79, 11.95], [4.71, 1.94, 14.04], [0.0, 4.26, 14.12], [0.0, 8.74, 14.12], [4.71, 6.58, 14.19], [1.57, 8.7, 16.28], [3.14, 2.06, 16.36], [3.14, 6.54, 16.36], [1.57, 4.38, 16.43], [4.71, 6.5, 18.52], [0.0, 8.82, 18.6], [0.0, 4.34, 18.6], [4.71, 2.17, 18.67], [1.57, 4.29, 20.76], [3.14, 6.61, 20.84], [3.14, 2.13, 20.84], [1.57, 8.93, 20.92], [4.72, 2.09, 22.95], [0.01, 4.41, 23.14], [-0.01, 8.88, 23.07], [4.74, 6.73, 23.11], [1.47, 8.81, 25.29], [3.02, 2.19, 25.14], [3.21, 6.8, 25.26], [1.65, 4.62, 25.48], [4.73, 6.4, 27.4], [0.34, 8.65, 27.95], [1.07, 4.81, 28.12], [4.88, 2.06, 27.24], [6.01, 2.23, 50.55], [0.54, 4.93, 50.32], [1.83, 0.64, 50.4], [3.7, 8.68, 49.21], [4.98, 4.05, 49.26], [3.69, 2.12, 49.05], [4.88, 6.59, 49.1], [5.91, 0.25, 48.62], [2.79, 4.84, 48.91], [1.86, 7.44, 48.37], [0.64, 3.02, 48.08], [1.78, 0.98, 47.89], [0.64, 5.47, 47.95], [4.9, 4.38, 46.91], [3.73, 8.8, 46.85], [5.93, 6.95, 46.45], [2.8, 2.46, 46.41], [0.6, 0.57, 45.93], [1.84, 5.07, 45.97], [3.78, 3.93, 44.89], [4.94, 8.41, 44.88], [3.77, 6.37, 44.55], [4.95, 1.89, 44.54], [5.93, 4.6, 44.19], [2.79, 0.12, 44.19], [1.8, 2.82, 43.84], [0.63, 7.3, 43.84], [1.8, 5.27, 43.5], [0.64, 0.79, 43.5], [4.97, 8.59, 42.46], [3.75, 4.11, 42.46], [5.93, 2.26, 41.97], [2.79, 6.73, 41.97], [0.61, 4.88, 41.49], [1.82, 0.4, 41.49], [3.78, 8.2, 40.45], [4.94, 3.72, 40.45], [3.77, 1.68, 40.11], [4.95, 6.17, 40.11], [5.93, 8.87, 39.76], [2.79, 4.39, 39.75], [1.8, 7.09, 39.4], [0.63, 2.61, 39.41], [1.8, 0.58, 39.06], [0.64, 5.06, 39.06], [4.97, 3.9, 38.02], [3.75, 8.38, 38.02], [5.93, 6.53, 37.54], [2.79, 2.04, 37.54], [0.61, 0.19, 37.06], [1.82, 4.67, 37.05], [3.78, 3.51, 36.01], [4.94, 7.99, 36.01], [3.77, 5.96, 35.68], [4.95, 1.48, 35.67], [5.93, 4.18, 35.32], [2.79, 8.67, 35.32], [1.8, 2.41, 34.97], [0.63, 6.89, 34.97], [1.8, 4.85, 34.63], [0.64, 0.37, 34.63], [4.96, 8.21, 33.59], [3.75, 3.74, 33.56], [5.91, 1.83, 33.09], [2.78, 6.28, 33.08], [0.63, 4.38, 32.66], [1.8, 8.9, 32.62], [3.74, 7.8, 31.61], [4.93, 3.31, 31.55], [3.75, 1.25, 31.26], [5.02, 5.8, 31.22], [5.86, 8.46, 30.87], [2.83, 3.92, 30.79], [1.61, 6.67, 30.61], [0.64, 2.19, 30.48], [1.73, 0.09, 30.14], [0.7, 4.58, 30.31], [5.07, 3.87, 29.16], [3.56, 7.71, 29.28], [2.85, 1.33, 28.64]], "largest_force_eV_per_A": 0.032}, "notes_on_the_results": {"warnings": ["r²SCAN inverts InGaSb₂'s bands, at least with spin–orbit coupling, so its shifts are those of its p and s levels at Γ, which were told apart once beforehand. Its edges are less sure for that.", "Alone, the slab of FeGa₃ has states deep in its gap, as a face that isn't fully reconstructed does. Its bare levels, the dipole and the work may therefore be far from a real surface's, and so may the line-up where the crystals hardly bond.", "The joined cell has rearranged, moving an atom of Ga in InGaSb₂ by 1.2 Å, and another search could end elsewhere."]}, "run_times": ["structure search with the learned potential PET-MAD and D3 (120 atoms): 526 s on 16 vCPUs (AMD EPYC).", "r²SCAN+rVV10 potentials and edges of a bulk crystal in our DFT code, 2 runs (4 to 16 atoms): 4 to 7 s each on 16 vCPUs (AMD EPYC).", "HSE06 band edges of a bulk crystal in our DFT code (4 atoms): 6 s on 16 vCPUs (AMD EPYC).", "HSE06 band edges of a bulk crystal in our DFT code (16 atoms): 9 s on 60 vCPUs (AMD EPYC).", "r²SCAN+rVV10 relaxation of a slab in our DFT code, 7 runs (40 to 120 atoms): 63 to 1,533 s each on 16 vCPUs (AMD EPYC, Intel Xeon).", "r²SCAN+rVV10 single point of a slab in our DFT code, 7 runs (40 to 120 atoms): 73 to 487 s each on 16 vCPUs (AMD EPYC, Intel Xeon)."]}